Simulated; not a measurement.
{"property": "how strain changes a point defect's energies", "host": "polar Hf0.5Zr0.5O2 with its cations ordered", "formula": "HfZrO4", "defect": "Rh on a site of Hf", "symbol": "Rh_Hf", "method": "Plane-wave PAW DFT, in a supercell of 144 sites with one k-point away from Γ, Gaussian smearing of 0.01 eV and no symmetry, at 0 K and without vibrations, dispersion or spin–orbit coupling. Each charge starts from its own lowest site, structure and spin, which a search of many sites, rebonded shapes and random moves had found in r²SCAN and HSE06, without strain. HSE06 relaxed the atoms to 0.005 eV/Å without strain, and to 0.01 at each strain of the series. DD-r²SCAN and r²SCAN each moved the atoms again, without strain. Each method has its own lattice and elastic constants, and its cutoff's middle is 510 eV in HSE06, 570 eV in DD-r²SCAN and 570 eV in r²SCAN. DD-r²SCAN is a dielectric-dependent global hybrid on r²SCAN, whose 20.5% of exact exchange is the inverse of r²SCAN's optical permittivity. Each relaxed cell was searched for lower electronic states, with an open shell's net spin held. A strained one starts from the unstrained structure and magnetic order, so another form may come lower under strain. Dipoles come from the stress less the perfect supercell's, averaged over the defect's own symmetry. Charged formation energies have Kumagai and Oba's correction, with r²SCAN's static permittivity and its slope in the strain. Their dipoles take the band edge's own slope, in place of the program's estimated offset.", "known_error": "Against measurements, and as a share of their mean size, HSE06 missed the volumes of 12 dopants in Si, Ge, GaAs and diamond by 20% on average, the pressure shifts of 16 levels in Si, Ge, GaAs and InP by 19%, and the traceless dipoles of 6 defects in Si and diamond by 26%, with every clear sign right. Most of those levels' shifts are largely the band's own. No other host was checked, and so no oxide or nitride.", "definitions": "Strain and stress are positive in tension. The conventional cell's a lies along x and its b in the plane of x and y, and tensors are listed as xx, yy, zz, yz, xz and xy. The elastic dipole is minus the formation energy's slope in the strain, with the atoms' chemical potentials fixed. The relaxation volume is that energy's slope in the pressure, where 1 Å³ is 6.24 meV/GPa. It's the crystal's change of volume at a fixed number of sites. An atom's listed neighbours are only its nearest, and may leave out bonds that are over about a tenth longer. A charged defect's values depend on where its electrons go, and have the Fermi level tied to the valence band's top unless they name the conduction band. Where a strain splits either edge, dipoles and slopes take its mean, while the series takes the highest valence state and the lowest conduction one. Under biaxial strain the crystal is a film on the named plane with a free face, and under uniaxial stress a bar along the named direction with free sides, both by linear elasticity. The values hold only for the printed form and its copies under the host's symmetry. Any form on an unlike site or along an unlike bond wasn't strained, though it can lie close in energy and have slopes of the other sign.", "notes": ["By the search it can also take the charge -5, -3 and -2, at which it wasn't strained.", "All the methods share a supercell and k-point that needn't have the host's symmetry. Where an unpaired electron has nearly equal orbitals to choose from, that can pick one or turn the dipole."], "host_crystal": {"space_group": "Pc", "a_b_c_Å": {"HSE06": [5.256, 5.046, 5.072], "DD-r²SCAN": [5.242, 5.034, 5.059], "r²SCAN": [5.265, 5.051, 5.078]}, "β_in_HSE06_degrees": 90.2, "volume_per_atom_Å3": {"HSE06": 11.21, "DD-r²SCAN": 11.13, "r²SCAN": 11.25}, "bulk_modulus_GPa": {"HSE06": 215, "DD-r²SCAN": 227, "r²SCAN": 214}, "elastic_constants_in_HSE06_GPa": {"C11": 370, "C12": 141, "C13": 105, "C22": 415, "C23": 132, "C25": 3, "C33": 406, "C35": 3, "C44": 95, "C46": -2, "C55": 88, "C66": 130}, "band_gap_eV": {"HSE06": 5.63, "DD-r²SCAN": 6.36, "r²SCAN": 4.47}, "gap_under_pressure_meV_per_GPa": {"HSE06": 10.9, "DD-r²SCAN": 13.5, "r²SCAN": 13.0}, "dipole_to_add_per_unit_charge_for_the_conduction_band_in_HSE06_eV": [-0.3, 3.6, 4.3, 0.0, 0.6, 0.0]}, "states": [{"charge": 1, "net_spin_μB": 2, "structure_in_HSE06": {"point_group_within_0.04_Å": "1", "in_words": "One Rh has 6 O at 1.80 to 2.07 Å, and lies 0.33 Å from a site of Hf, which in the perfect crystal has 7 neighbours at a mean 2.15 Å. The host's other largest moves are O by 0.40 Å and O by 0.33 Å. The largest moments, in μB, are 1.07 on Rh and 0.58 on O.", "nearest_atoms_Å": ["Rh 0.00 0.00 0.00", "O -1.02 -1.26 -0.78", "O 1.55 -0.88 -0.78", "O 0.24 -0.92 1.71", "O 1.04 1.34 1.06", "O 0.68 1.32 -1.41", "O -1.52 1.03 0.95", "O -2.04 1.26 -1.61"]}, "Bader_charges_and_volumes_in_HSE06": "Rh +1.89 e and 10.2 Å³; the perfect host's Hf +2.78 e and 9.7 Å³; the perfect host's O -1.38 e and 11.9 Å³; the perfect host's Zr +2.74 e and 9.8 Å³", "elastic_dipole_eV": {"HSE06": [6.9, -4.6, 0.7, -3.6, 2.8, -0.5], "DD-r²SCAN": [6.3, -5.0, 0.2, -3.7, 2.9, -0.6], "r²SCAN": [5.8, -4.5, 0.1, -3.6, 2.7, -1.1]}, "relaxation_volume_Å3": {"HSE06": 1.1, "DD-r²SCAN": 0.6, "r²SCAN": 0.6}, "relaxation_volume_with_the_Fermi_level_at_the_conduction_band_Å3": {"HSE06": 2.9, "DD-r²SCAN": 2.7, "r²SCAN": 2.7}, "slopes_of_the_formation_energy": {"meV_per_%_of_biaxial_strain": {"(0 0 1)": {"HSE06": -19, "DD-r²SCAN": -11, "r²SCAN": -13}}, "meV_per_%_of_strain_under_uniaxial_stress": {"[1 0 0]": {"HSE06": -82, "DD-r²SCAN": -78, "r²SCAN": -72}}}}, {"charge": 0, "net_spin_μB": 1, "structure_in_HSE06": {"point_group_within_0.04_Å": "1", "in_words": "One Rh has 6 O at 1.94 to 2.09 Å, and lies 0.28 Å from a site of Hf, which in the perfect crystal has 7 neighbours at a mean 2.15 Å. The largest moments, in μB, are 0.70 on Rh.", "nearest_atoms_Å": ["Rh 0.00 0.00 0.00", "O 0.32 -0.94 1.66", "O -1.03 -1.47 -0.83", "O 1.54 -0.95 -0.86", "O 1.06 1.37 1.08", "O 0.76 1.34 -1.39", "O -1.52 1.02 1.00"]}, "Bader_charges_and_volumes_in_HSE06": "Rh +1.73 e and 11.0 Å³", "elastic_dipole_eV": {"HSE06": [1.7, -3.0, -1.3, -3.2, 2.4, -2.6], "DD-r²SCAN": [1.0, -3.1, -1.5, -3.2, 2.1, -2.5], "r²SCAN": [1.5, -2.2, -0.9, -2.9, 1.9, -2.4]}, "relaxation_volume_Å3": {"HSE06": -0.5, "DD-r²SCAN": -0.8, "r²SCAN": -0.3}, "slopes_of_the_formation_energy": {"meV_per_%_of_biaxial_strain": {"(0 0 1)": {"HSE06": 6, "DD-r²SCAN": 11, "r²SCAN": 1}}, "meV_per_%_of_strain_under_uniaxial_stress": {"[1 0 0]": {"HSE06": -28, "DD-r²SCAN": -22, "r²SCAN": -24}}}}, {"charge": -1, "net_spin_μB": 0, "structure_in_HSE06": {"point_group_within_0.1_Å": "1", "in_words": "One Rh has 5 O at 1.98 to 2.11 Å and 1 O at 2.26 Å, and lies 0.35 Å from a site of Hf, which in the perfect crystal has 7 neighbours at a mean 2.15 Å.", "nearest_atoms_Å": ["Rh 0.00 0.00 0.00", "O 0.25 -0.93 1.73", "O 1.54 -0.93 -0.92", "O 1.03 1.41 1.03", "O -1.08 -1.55 -0.92", "O -1.57 1.04 0.95", "O 0.81 1.46 -1.53"]}, "Bader_charges_and_volumes_in_HSE06": "Rh +1.44 e and 12.2 Å³", "elastic_dipole_eV": {"HSE06": [0.8, 1.2, 2.9, -3.6, 1.5, -2.1], "DD-r²SCAN": [0.4, 1.3, 2.8, -3.6, 1.4, -1.7], "r²SCAN": [0.8, 1.6, 3.2, -3.3, 1.2, -2.0]}, "relaxation_volume_Å3": {"HSE06": 1.2, "DD-r²SCAN": 1.1, "r²SCAN": 1.4}, "relaxation_volume_with_the_Fermi_level_at_the_conduction_band_Å3": {"HSE06": -0.6, "DD-r²SCAN": -1.1, "r²SCAN": -0.7}, "slopes_of_the_formation_energy": {"meV_per_%_of_biaxial_strain": {"(0 0 1)": {"HSE06": -3, "DD-r²SCAN": 0, "r²SCAN": -4}}, "meV_per_%_of_strain_under_uniaxial_stress": {"[1 0 0]": {"HSE06": 0, "DD-r²SCAN": 4, "r²SCAN": 2}}}}], "levels": [{"transition": "(+1/0)", "above_the_valence_band_eV": {"HSE06": 1.1, "DD-r²SCAN": 1.4, "r²SCAN": 0.65}, "growth_of_its_distance_from_the_valence_band_meV_per_GPa": {"HSE06": -10, "DD-r²SCAN": -8, "r²SCAN": -6}, "growth_of_its_distance_from_the_conduction_band_meV_per_GPa": {"HSE06": 21, "DD-r²SCAN": 22, "r²SCAN": 19}}, {"transition": "(0/-1)", "above_the_valence_band_eV": {"HSE06": 1.91, "DD-r²SCAN": 2.27, "r²SCAN": 1.41}, "growth_of_its_distance_from_the_valence_band_meV_per_GPa": {"HSE06": 11, "DD-r²SCAN": 12, "r²SCAN": 10}, "growth_of_its_distance_from_the_conduction_band_meV_per_GPa": {"HSE06": 0, "DD-r²SCAN": 2, "r²SCAN": 3}}], "agreement_of_the_methods": "Each of the defect's volumes and slopes has 3 methods. Of the 12 that aren't close to zero, they agree on every sign, and their range is a median 32% of the largest size. They agree on the order of the charges' volumes.", "series_in_HSE06": {"hydrostatic_pressure": {"volume_change_%": [-1.5, 0.0, 1.5], "pressure_GPa": [3.38, 0.0, -3.06], "band_gap_eV": [5.668, 5.627, 5.598], "charge_+1": {"change_in_formation_energy_meV": [15, 0, -36], "the_same_at_the_conduction_band_meV": [57, 0, -65], "mean_distance_from_Rh_to_its_4_nearest_O_Å": [1.921, 1.926, 1.931]}, "charge_0": {"change_in_formation_energy_meV": [-17, 0, 4], "mean_distance_from_Rh_to_its_6_nearest_O_Å": [2.016, 2.02, 2.023]}, "charge_-1": {"change_in_formation_energy_meV": [20, 0, -26], "mean_distance_from_Rh_to_its_5_nearest_O_Å": [2.034, 2.046, 2.057]}, "(+1/0)_above_the_valence_band_eV": [1.069, 1.101, 1.141], "(0/-1)_above_the_valence_band_eV": [1.951, 1.915, 1.885]}, "biaxial_strain_on_(0 0 1)": {"strain_%": [-2.0, -1.0, 0.0, 1.0, 2.0], "stress_GPa": [-10.21, -4.89, 0.0, 4.36, 8.01], "volume_change_per_unit_strain": 1.42, "band_gap_eV": [5.648, 5.638, 5.627, 5.625, 5.643], "rise_of_the_valence_top_beyond_its_mean_slope_meV": [0, -1, 0, -4, -19], "charge_+1": {"change_in_formation_energy_meV": [-11, 6, 0, -40, -122], "the_same_at_the_conduction_band_meV": [10, 18, 0, -42, -105], "mean_distance_from_Rh_to_its_4_nearest_O_Å": [1.914, 1.92, 1.926, 1.931, 1.937]}, "charge_0": {"change_in_formation_energy_meV": [-57, -17, 0, -6, -37], "mean_distance_from_Rh_to_its_6_nearest_O_Å": [2.014, 2.017, 2.02, 2.022, 2.023]}, "charge_-1": {"change_in_formation_energy_meV": [-48, -10, 0, -12, -40], "mean_distance_from_Rh_to_its_5_nearest_O_Å": [2.022, 2.034, 2.046, 2.057, 2.067]}, "(+1/0)_above_the_valence_band_eV": [1.055, 1.078, 1.101, 1.135, 1.186], "(0/-1)_above_the_valence_band_eV": [1.924, 1.922, 1.915, 1.909, 1.912]}, "uniaxial_stress_along_[1 0 0]": {"strain_%": [-1.0, 0.0, 1.0], "stress_GPa": [-3.24, 0.0, 2.98], "volume_change_per_unit_strain": 0.55, "band_gap_eV": [5.607, 5.627, 5.648], "charge_+1": {"change_in_formation_energy_meV": [78, 0, -89], "the_same_at_the_conduction_band_meV": [58, 0, -67], "mean_distance_from_Rh_to_its_4_nearest_O_Å": [1.924, 1.926, 1.928]}, "charge_0": {"change_in_formation_energy_meV": [21, 0, -35], "mean_distance_from_Rh_to_its_6_nearest_O_Å": [2.021, 2.02, 2.018]}, "charge_-1": {"change_in_formation_energy_meV": [-7, 0, -6], "mean_distance_from_Rh_to_its_5_nearest_O_Å": [2.041, 2.046, 2.05]}, "(+1/0)_above_the_valence_band_eV": [1.044, 1.101, 1.155], "(0/-1)_above_the_valence_band_eV": [1.887, 1.915, 1.944]}}, "run_times": ["HSE06 relaxation and search for lower states of the perfect supercell, in the DFT code (144 atoms): 38 s on one H100.", "HSE06 relaxation and search for lower states, in the DFT code, 3 runs (144 atoms): 47 to 59 s each on one H200.", "HSE06 relaxations and searches for lower states under strain of the perfect supercell, in the DFT code, 2 runs (144 atoms): 71 to 140 s each on one H200.", "HSE06 relaxations and searches for lower states under strain of the perfect supercell, in the DFT code (144 atoms): 72 s on one H100.", "HSE06 relaxations and searches for lower states under strain, in the DFT code, 3 runs (144 atoms): 289 to 337 s each on one H200.", "DD-r²SCAN relaxation and search for lower states of the perfect supercell, in the DFT code (144 atoms): 51 s on one H100.", "DD-r²SCAN relaxation and search for lower states, in the DFT code, 3 runs (144 atoms): 64 to 69 s each on one H200.", "r²SCAN relaxation and search for lower states of the perfect supercell, in the DFT code (144 atoms): 185 s on 8 vCPUs (AMD EPYC).", "r²SCAN relaxation and search for lower states, in the DFT code, 3 runs (144 atoms): 440 to 861 s each on 8 vCPUs (AMD EPYC, Intel Xeon)."]}